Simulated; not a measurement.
{"formula": "Y3Ga5SiO14", "space_group": "P3", "property": "elastic stiffness", "method": {"name": "r²SCAN, from the stresses under strains of about 1% with the atoms relaxed, at 0 K", "program": "dft", "known_error": "In our tests of r²SCAN on semiconductors and insulators without moments, the bulk modulus was typically 6% from the measured one (167 crystals), and the shear modulus 4%, mostly too high (57)."}, "notes": ["The constants are the independent ones, in Voigt's notation, with x along a and y in the plane of a and b.", "The first three moduli are a polycrystal's, as Hill's means of Reuss's and Voigt's bounds, and they give the sound speeds and the Debye temperature. The hydrostatic bulk modulus is a single crystal's, in the limit of zero pressure. The minimum conductivity is Cahill's estimate of what vibrations alone would carry in the same solid fully disordered, at high temperature, and isn't the crystal's.", "An elastically stable crystal can still have unstable vibrations.", "The remaining notes are on the crystal's structure and ground state.", "The gap in r²SCAN is typically 20 to 30% too narrow, by our tests."], "caution": "Some of these results are doubtful; see the notes after them.", "values": {"bulk_modulus_GPa": 146, "shear_modulus_GPa": 37.8, "young_modulus_GPa": 104, "poisson_ratio": 0.38, "elastically_stable": true, "elastic_constants_GPa": {"C11": 187, "C12": 119, "C13": 103, "C33": 313, "C44": 35.5, "C14": 6.9, "C15": 16.2}, "density_g_per_cm3": 5.27, "hydrostatic_bulk_modulus_GPa": 143, "bulk_modulus_bounds_GPa": [143, 148], "shear_modulus_bounds_GPa": [30.2, 45.3], "universal_anisotropy_index": 2.5, "bulk_over_shear_modulus": 3.86, "young_moduli_along_x_y_z_GPa": [84.2, 84.2, 244], "linear_compressibilities_along_x_y_z_per_TPa": [2.82, 2.82, 1.34], "longitudinal_sound_speed_km_per_s": 6.1, "transverse_sound_speed_km_per_s": 2.68, "mean_sound_speed_km_per_s": 3.02, "debye_temperature_K": 394, "minimum_lattice_thermal_conductivity_W_per_m_K": 1.2}, "structure": {"cell": {"a": 7.932, "c": 5.017}, "sites": [["Y", "3d", 0.3152, 0.072, 0], ["Ga", "1a", 0, 0, 0.4573], ["Ga", "1b", "1/3", "2/3", 0.9866], ["Ga", "3d", 0.0937, 0.6643, 0.4845], ["Si", "1c", "2/3", "1/3", 0.5403], ["O", "1a", 0, 0, 0.8141], ["O", "1c", "2/3", "1/3", 0.2181], ["O", "3d", 0.0203, 0.8107, 0.2717], ["O", "3d", 0.1075, 0.5119, 0.2258], ["O", "3d", 0.182, 0.4397, 0.7463], ["O", "3d", 0.4704, 0.3191, 0.6747]], "relaxed_in": "r²SCAN", "starting_structure": "a guess, made by putting other elements into another crystal's structure, and relaxing or resizing it with learned potentials"}, "ground_state": {"method": "r²SCAN", "program": "dft", "energy_above_hull_meV_per_atom": 56, "magnetic_order": "none"}, "notes_on_the_results": {"notes": ["The crystal is so anisotropic that its polycrystal's shear modulus, and what follows from that, is only a rough guide."]}, "run_times": {"this_property": ["r²SCAN relaxation in a fixed cell for the elastic constants, 5 runs (23 atoms, 72 k-points): from 11 s (2 steps) to 48 s (6 steps) on 16 vCPUs (AMD EPYC), summing to 2.8 min."]}}